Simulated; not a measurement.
{"property": "nucleation of a metal on a surface: a small cluster, flat against heaped", "metal": "Sb", "atoms": 5, "substrate": "Mo(110)", "series": ["Sb clusters on Mo(110), by the number of atoms", "Clusters of 5 atoms on Mo(110), by the metal", "Clusters of 5 Sb atoms, by the substrate"], "slab": "The slab was cut from the bulk crystal, and its lowest 48 atoms are held. Its cell has 96 atoms.", "method": "Plane-wave PAW DFT, with a dipole correction, a 3×3 k-mesh and 0.15 eV of Gaussian smearing, from which the energies are extrapolated to none. r²SCAN+rVV10 (cutoff 450 eV) chose the structures. RPBE (420 eV) and PBEsol (420 eV) relaxed those again wherever they give a value, with no wider search. Each of these has its own lattice constant. In the DFT code each final energy had a search for lower electronic states with collinear spins, which doesn't try every magnetic order. There is no spin–orbit, zero-point or thermal term, and no vibrations were calculated. The free atom is in each method's lowest state, which needn't be the real atom's.", "search": "The learned potentials PET-MAD-S v1.6.0 and PET-OMat-S v1.0.0 (with D3) relaxed 200 random, grown and altered starts, and any that split or came within 4.3 Å of its periodic image was dropped. r²SCAN+rVV10 at 450 eV on a 2×2 k-mesh shifted off Γ began to relax 13 of their low structures, and went on with 6, of which 2 had the full settings. A potential also chose some of the relaxations' steps, but every structure here ends on DFT's own forces (at most 0.06 eV/Å, or 0.08 in the other relaxed methods).", "definitions": "A cluster is heaped if an atom sits on top of others, or stands over 1.2 Å above one and clearly further from the slab, so an upright one counts. Any other is called flat, and can be tilted, puckered or even three-dimensional. Either may be a saddle. One under which a bond of the slab has parted counts apart, as reacted. Reactions, alloying and defects weren't searched for. But for their difference, the energies are of the lower of flat and heaped, and a positive binding is a gain.", "known_errors": "This method missed our own marks against measurements. In r²SCAN+rVV10, dimers' binding on metals had a median error of 47% (0.09 eV; always guessing the measured median gives 34%), too strong in 6 of 14, with the right sign in 10 of 11 changes over 0.1 eV. Lone atoms' binding, nearly all on metals, had a median error of 26% (0.53 eV; always guessing the measured median gives 15%), too strong in 21 of 26, with the right sign in 48 of 62 changes over 0.1 eV. Whether the flat cluster of six is the lower gave the observed wetting in 50 of 59 pairs, and wrongly said 'wets' in 9 and 'does not wet' in 0, while guessing that metals alone are wetted gets 50. No nitride, silica or passivated face was among these. A search of twice the effort from another seed, on 25 random pairs of this sort, ended over 0.1 eV lower for 8 of 129 structures and as much higher for 1 (by at most 1.2 eV, or 11% of that one's binding against free atoms). It found 6 forms that the first hadn't, and missed 3. With a denser mesh (and a metal one layer thicker) or a wider sheet, the binding per atom of 12 clusters of four against free atoms moved by at most 0.09 eV (2%). Heaped less flat moved by at most 0.11 eV (10% of its mean size), but for one case whose new search missed the lowest heap, by 2.0 eV.", "doubts": ["Some of these results are doubtful; see the notes after them."], "energies_eV": {"binding per atom, against lone adatoms": {"r²SCAN+rVV10": -0.2, "RPBE": -0.2, "PBEsol": -0.15}, "binding of the last atom, against a lone adatom": {"r²SCAN+rVV10": -0.07, "RPBE": -0.08, "PBEsol": 0.01}, "binding per atom, against free atoms": {"r²SCAN+rVV10": 4.66, "RPBE": 3.93, "PBEsol": 4.88}, "binding against two clusters, of 3 and 2 atoms": {"r²SCAN+rVV10": -0.3, "RPBE": -0.32, "PBEsol": -0.27}}, "agreement_on_the_sign": {"binding per atom, against lone adatoms": "all 3 methods agree"}, "structures_in_r²SCAN+rVV10": {"surface_cell_ang": [[10.89, -7.7], [7.26, 10.27]], "flat": {"shape": "planar", "raised_atoms": 0, "distances_between_neighbours_ang": [3.11, 3.11, 3.31, 3.31], "each_atom's_nearest_in_the_slab_ang": ["Mo 2.75, Mo 2.78, Mo 3.00", "Mo 2.67, Mo 2.93", "Mo 2.69, Mo 2.79, Mo 3.00", "Mo 2.69, Mo 2.79, Mo 3.00", "Mo 2.75, Mo 2.78, Mo 3.00"], "heights_over_the_clean_slab's_highest_atom_but_H_ang": [2.29, 2.32, 2.22, 2.22, 2.29], "largest_move_of_a_slab_atom_but_H_ang": 0.14, "bader_charge_e": -1.3, "atoms'_Hirshfeld_moments_muB": [0.0, 0.0, 0.0, 0.0, 0.0], "moment_of_the_cell_muB": 0.0, "work_function_eV": 4.76, "binding_within_the_cluster_lifted_off_and_frozen_eV": 5.17, "binding_of_that_frozen_cluster_to_the_slab_eV": 18.15, "distance_to_its_periodic_image_ang": 7.7, "atoms_from_its_middle_ang": ["Sb -1.45 2.17 0.02", "Sb 1.65 2.34 0.05", "Sb -3.13 -0.68 -0.05", "Sb 0.40 -3.18 -0.05", "Sb 2.53 -0.65 0.02"], "nearest_slab_atoms_ang": ["Mo 2.40 3.39 -2.29", "Mo -0.40 -4.42 -2.29", "Mo -4.04 -1.85 -2.29", "Mo -2.16 0.75 -2.23", "Mo 1.42 -1.78 -2.23", "Mo -0.33 3.39 -2.22", "Mo 3.31 0.82 -2.22", "Mo 0.53 0.75 -2.14", "Mo 4.20 -1.79 -2.20", "Mo -3.09 3.37 -2.20", "Mo -1.30 -1.84 -2.13", "Mo 2.35 -4.38 -2.18", "Mo -4.91 0.75 -2.18"]}, "heaped": {"shape": "three-dimensional", "raised_atoms": 2, "distances_between_neighbours_ang": [2.68, 2.82, 2.87, 3.19, 3.24, 3.39], "each_atom's_nearest_in_the_slab_ang": ["Mo 2.60, Mo 2.88", "Mo 2.67, Mo 2.82, Mo 3.00", "Mo 4.65", "Mo 2.66, Mo 2.80, Mo 2.86", "Mo 4.95"], "heights_over_the_clean_slab's_highest_atom_but_H_ang": [2.19, 2.23, 4.69, 2.19, 4.82], "largest_move_of_a_slab_atom_but_H_ang": 0.15, "bader_charge_e": -0.92, "atoms'_Hirshfeld_moments_muB": [0.0, 0.0, 0.0, 0.0, 0.0], "moment_of_the_cell_muB": 0.0, "work_function_eV": 4.49, "binding_within_the_cluster_lifted_off_and_frozen_eV": 8.31, "binding_of_that_frozen_cluster_to_the_slab_eV": 9.56, "distance_to_its_periodic_image_ang": 8.4, "atoms_from_its_middle_ang": ["Sb -0.76 -1.52 -1.03", "Sb 2.45 -1.12 -1.00", "Sb 0.46 -0.79 1.47", "Sb -1.58 1.76 -1.03", "Sb -0.58 1.68 1.59"], "nearest_slab_atoms_ang": ["Mo -1.49 -2.59 -3.29", "Mo -0.45 2.71 -3.25", "Mo 3.15 0.17 -3.23", "Mo -2.36 0.05 -3.12", "Mo 1.27 -2.52 -3.13", "Mo -3.28 2.68 -3.14", "Mo 0.41 0.12 -3.09", "Mo 4.03 -2.50 -3.15"]}}, "lone_adatom": {"binding_against_the_free_atom_eV": {"r²SCAN+rVV10": 4.86, "RPBE": 4.12, "PBEsol": 5.03}, "in_r²SCAN+rVV10": {"each_atom's_nearest_in_the_slab_ang": ["Mo 2.71, Mo 2.71, Mo 3.03, Mo 3.03"], "heights_over_the_clean_slab's_highest_atom_but_H_ang": [2.15], "largest_move_of_a_slab_atom_but_H_ang": 0.09, "bader_charge_e": -0.42, "atoms'_Hirshfeld_moments_muB": [0.0], "moment_of_the_cell_muB": 0.0, "work_function_eV": 4.78}}, "free_atom's_unpaired_electrons": {"r²SCAN+rVV10": 3.0, "RPBE": 3.0, "PBEsol": 3.0}, "clean_slab_in_r²SCAN+rVV10": {"work_function_eV": 4.75}, "other_runs": "Those of the lone adatom, the clean slab and the other references are in this pair's record of two atoms, and each smaller cluster's in its own.", "notes_on_the_results": {"doubts": ["With 5 Sb, a heaped structure that was about 2.0 eV lower on the rough settings didn't keep that form as it was relaxed further. So the heaped one that is left lies high, and the energies that would rest on it are left out.", "With 5 Sb a learned potential gave a lower structure that came too near its periodic image, such as an endless chain, so a larger cell may hold a lower and longer shape."]}, "run_times": ["search for a cluster's structures on the learned potential PET-MAD-S v1.6.0 (101 atoms): 531 s on 8 vCPUs (AMD EPYC).", "search for a cluster's structures on the learned potential PET-OMat-S v1.0.0 (101 atoms): 452 s on 8 vCPUs (AMD EPYC).", "r²SCAN+rVV10 points of a first look at a cluster (first steps chosen on PET-MAD-S v1.6.0, corrected to them), in the DFT code, 7 runs (101 atoms): 286 to 409 s each on 8 vCPUs (AMD EPYC 9755).", "r²SCAN+rVV10 points of a first look at a cluster (first steps chosen on PET-OMat-S v1.0.0, corrected to them), in the DFT code, 6 runs (101 atoms): 281 to 361 s each on 8 vCPUs (AMD EPYC 9755).", "r²SCAN+rVV10 points that relax a cluster (first steps chosen on PET-MAD-S v1.6.0, corrected to them), in the DFT code, 4 runs (101 atoms): 145 to 1,250 s each on 8 vCPUs (AMD EPYC 9755).", "r²SCAN+rVV10 points that relax a cluster, with the search for lower states (first steps chosen on PET-MAD-S v1.6.0, corrected to them), in the DFT code (101 atoms): 1,038 s on 32 vCPUs (AMD EPYC 9755).", "r²SCAN+rVV10 points that relax a cluster, with the search for lower states (first steps chosen on PET-OMat-S v1.0.0, corrected to them), in the DFT code (101 atoms): 1,253 s on 32 vCPUs (AMD EPYC 9755).", "RPBE points that relax a cluster, with the search for lower states (first steps chosen on PET-MAD-S v1.6.0, corrected to them), in the DFT code (101 atoms): 413 s on 32 vCPUs (AMD EPYC 9755).", "PBEsol points that relax a cluster, with the search for lower states (first steps chosen on PET-MAD-S v1.6.0, corrected to them), in the DFT code (101 atoms): 425 s on 32 vCPUs (AMD EPYC 9755).", "r²SCAN+rVV10 single points of a cluster lifted off its slab, with the search for lower states, in the DFT code, 2 runs (5 atoms): 108 to 296 s each on 8 vCPUs (AMD EPYC 9755).", "RPBE points that relax a cluster, with the search for lower states (first steps chosen on PET-OMat-S v1.0.0, corrected to them), in the DFT code (101 atoms): 542 s on 32 vCPUs (AMD EPYC 9755).", "PBEsol points that relax a cluster, with the search for lower states (first steps chosen on PET-OMat-S v1.0.0, corrected to them), in the DFT code (101 atoms): 619 s on 32 vCPUs (Intel Xeon)."]}